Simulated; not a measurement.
{"material": "I-42d CuGaS₂(110) on Fd-3m La₂Hf₂O₇(110)", "family": "junctions of semiconductors and insulators", "design": {"substrate": "La2Hf2O7", "film": "CuGaS2", "fit": 1}, "method": "One abrupt interface between two stoichiometric slabs in vacuum, at 0 K, with the film strained to the substrate. Indices are on the axes of each space group's standard setting. Each crystal was relaxed beforehand in r²SCAN+rVV10 in VASP. The learned potential PET-MAD ranked its faces and endings, and with D3 chose the arrangement, and but for magnetic metals and some other magnets set the film's thinning and inner displacements and each slab's far face, which DFT holds as they are. r²SCAN+rVV10 in our DFT code (PAW, 480 eV, dipole correction) relaxed up to 6 Å on each side of the interface, and the same atoms of each slab alone, for up to three pairs of endings. The values are those of the pair with the highest work of separation less the cost of its two cuts, which is the potential's less what the bare slabs gain in DFT. Band edges are those of the unstrained bulk crystals in HSE06, plus any spin–orbit shift from r²SCAN in VASP, lined up by the atoms' potentials in each slab's middle, and followed to the interface along any field there.", "check_against_measurements": {"summary": "The valence offsets were compared with published measurements on 103 pairs, whatever face was measured, and the conduction offsets on 40, many of them derived from measured gaps. They were 0.91 and 0.93 eV off (root mean square). Half of the valence offsets were within 0.38 eV, but 19 missed by over 1 eV, and the worst by 3.9 eV. Sorted afterwards, those with a face that is said to be made neutral by a partly filled plane, or with a warning of a field, did no better than predicting no change, and those with a gap of over 6 eV were about 1.2 eV off. The work and the dipole are unchecked. About a fifth of the library was added after this comparison: most of its magnets, ordered alloys and semimetals, every crystal of over 24 atoms, and those with Pr, Nd or a noble gas.", "properties": {"valence offset": {"bar": "missed, with a mean error in a change of 0.92 eV, against a bar of 0.35 and 1.76 for predicting no change", "least_change_taken_as_resolved": "0.95 eV"}, "conduction offset": {"bar": "missed, with a mean error in a change of 0.70 eV, against a bar of 0.35 and 1.42 for predicting no change", "least_change_taken_as_resolved": "0.95 eV"}}}, "known_limit": "Our DFT code often warns that a k-mesh, which is shifted off Γ, lacks the crystal's symmetry. For 107 bulk crystals with that warning, the HSE06 gaps were within 0.1 eV of VASP's. Its effect on the slabs is untested.", "warnings": ["Nothing tests how far the two crystals would react in time, or whether this interface could be grown. Other faces, endings or oxygen contents can give very different values."], "caution": "Some of these results are doubtful; see the notes after them.", "substrate": {"formula": "La2Hf2O7", "space_group": "Fd-3m", "lattice_lengths_A": [10.736, 10.736, 10.736], "face": "(110)", "cells_in_the_ending": 1, "outer_planes_before_relaxing": "O₂, LaHf at 0.3 Å, O₂ at 0.7 Å, La₂Hf₂O₆ at 2.2 Å (the cut goes through a plane of O₄, and leaves it partly filled, with O₂)", "on_the_relaxed_bare_face": "each element's outermost atom lies at a depth of 0.0 Å for O, 0.2 Å for La and 0.3 Å for Hf", "hse06_gap_eV": 5.9, "r2scan_rvv10_gap_without_spin_orbit_coupling_eV": 4.76, "spin_orbit_coupling_included": true, "bare_ionisation_energy_eV": 6.66, "bare_electron_affinity_eV": 0.76}, "film": {"formula": "CuGaS2", "space_group": "I-42d", "lattice_lengths_A": [5.306, 5.306, 10.462], "face": "(110)", "cells_in_the_ending": 1, "outer_planes_before_relaxing": "CuGaS₂, CuGaS₂ at 1.9 Å", "on_the_relaxed_bare_face": "each element's outermost atom lies at a depth of 0.0 Å for S, 0.8 Å for Cu and 0.8 Å for Ga", "note": "The lattice lengths are the unstrained crystal's, and the bare levels the strained film's.", "hse06_gap_eV": 2.18, "r2scan_rvv10_gap_without_spin_orbit_coupling_eV": 1.28, "spin_orbit_coupling_included": true, "bare_ionisation_energy_eV": 6.03, "bare_electron_affinity_eV": 3.85}, "fit": "2 cells of CuGaS₂(110) on 1 of La₂Hf₂O₇(110), with [1-10] along [1-10], in 81.5 Å² and 206 atoms; the film is strained by +2.6% and +1.2% in the plane and −1.6% along its normal", "values": {"valence_offset_eV": 2.18, "conduction_offset_eV": -1.54, "work_of_separation_J_per_m2": 0.78, "shortest_distance_across_A": 1.86, "interface_dipole_eV": 1.55, "alignment": "straddling (type I), with the lower conduction edge in CuGaS₂ and the higher valence edge in CuGaS₂"}, "standard_errors": {}, "definitions": {"valence_offset_eV": "The film's valence edge less the substrate's.", "conduction_offset_eV": "The film's conduction edge less the substrate's.", "work_of_separation_J_per_m2": "The energy to part the interface into two relaxed slabs, with the film still strained.", "shortest_distance_across_A": "The shortest distance between an atom of the substrate and one of the film.", "interface_dipole_eV": "How far joining raises the film's levels against the substrate's, from where a common vacuum level puts them."}, "search": ["the learned potential PET-MAD, with D3's dispersion, relaxed 32 placings, and has a work of separation of 0.80 J/m² for this one", "La₂Hf₂O₇ ends, before relaxing and in one cell of its face, in O₂, LaHf at 0.3 Å, O₂ at 0.7 Å, La₂Hf₂O₆ at 2.2 Å (the cut goes through a plane of O₄, and leaves it partly filled, with O₂)", "CuGaS₂ ends, before relaxing and in one cell of its face, in CuGaS₂, CuGaS₂ at 1.9 Å"], "other_endings": [], "bonding": "shortest distance across 1.86 Å (Ga–O, the film's atom first); contacts within 1.17 times their covalent radii and 0.7 Å of both atoms' shortest: Ga–O 1.2 per nm² at 1.86 Å, Cu–O 1.2 per nm² at 2.06 Å, S–Hf 1.2 per nm² at 2.87 Å, S–La 1.2 per nm² at 2.95 Å", "structure": {"cell_A": [[7.592, 0.0, 0.0], [0.0, 10.736, 0.0], [0.0, 0.0, 56.0]], "symbols": "O O La Hf O O La La Hf Hf O O O O O O O O O O La La Hf Hf O O O O La La Hf Hf O O O O O O O O O O La La Hf Hf O O O O La La Hf Hf O O O O O O O O O O La La Hf Hf O O O O La La Hf Hf O O O O O O O O O O La La Hf Hf O O O O La La Hf Hf O O O O O O O O La Hf O O S Cu Ga S S Cu Ga S S Cu Ga S S Cu Ga S S Cu Ga S S Cu Ga S S Cu Ga S S Cu Ga S S Cu Ga S S Cu Ga S S Cu Ga S S Cu Ga S S Cu Ga S S Cu Ga S S Cu Ga S S Cu Ga S S Cu Ga S S Cu Ga S S Cu Ga S S Cu Ga S S Cu Ga S S Cu Ga S S Cu Ga S S Cu Ga S", "substrate_atoms": 110, "positions_from_the_learned_potential_A": [[5.9, 8.11, 7.11], [1.69, 8.11, 7.11], [3.79, 9.57, 7.32], [7.59, 9.23, 7.45], [1.48, 0.01, 7.67], [6.12, 0.01, 7.67], [1.92, 6.7, 9.08], [5.67, 6.7, 9.08], [1.8, 1.2, 9.27], [5.79, 1.2, 9.27], [3.79, 8.3, 9.14], [0.0, 5.51, 9.22], [0.0, 2.12, 9.2], [3.8, 0.72, 8.95], [0.0, 8.55, 9.26], [3.8, 5.18, 9.19], [1.58, 10.7, 10.77], [2.26, 2.7, 10.64], [5.34, 2.7, 10.63], [6.01, 10.7, 10.77], [7.59, 4.04, 10.94], [3.8, 9.26, 11.18], [7.59, 9.32, 11.16], [3.79, 4.1, 10.96], [6.01, 8.07, 11.45], [5.35, 5.36, 11.46], [2.24, 5.36, 11.46], [1.58, 8.07, 11.45], [5.69, 1.34, 12.98], [1.9, 1.34, 12.98], [5.69, 6.71, 12.98], [1.9, 6.71, 12.98], [7.59, 2.68, 12.98], [3.8, 10.74, 12.98], [3.8, 7.57, 12.98], [0.0, 5.85, 12.98], [3.8, 3.16, 12.98], [0.0, 10.26, 12.98], [5.35, 5.37, 14.54], [6.03, 8.05, 14.54], [1.56, 8.05, 14.54], [2.24, 5.37, 14.54], [3.8, 9.39, 14.88], [0.0, 4.03, 14.88], [3.8, 4.03, 14.88], [0.0, 9.39, 14.88], [2.24, 2.68, 15.22], [1.56, 10.74, 15.22], [6.03, 10.74, 15.22], [5.35, 2.68, 15.22], [1.9, 6.71, 16.78], [5.69, 6.71, 16.78], [1.9, 1.34, 16.78], [5.69, 1.34, 16.78], [3.8, 8.05, 16.78], [0.0, 5.37, 16.78], [0.0, 2.2, 16.78], [3.8, 0.48, 16.78], [0.0, 8.53, 16.78], [3.8, 4.89, 16.78], [1.56, 0.0, 18.34], [2.24, 2.68, 18.34], [5.35, 2.68, 18.34], [6.03, 0.0, 18.34], [0.0, 4.03, 18.68], [3.8, 9.39, 18.68], [0.0, 9.39, 18.68], [3.8, 4.03, 18.68], [6.03, 8.05, 19.02], [5.35, 5.37, 19.02], [2.24, 5.37, 19.02], [1.56, 8.05, 19.02], [5.67, 1.41, 20.54], [1.93, 1.42, 20.56], [5.71, 6.67, 20.57], [1.89, 6.67, 20.56], [7.59, 2.71, 20.6], [3.8, 0.0, 20.57], [3.79, 7.56, 20.57], [0.0, 5.86, 20.54], [3.79, 3.18, 20.59], [0.0, 10.24, 20.58], [5.36, 5.34, 22.08], [6.04, 8.05, 22.11], [1.56, 8.03, 22.13], [2.22, 5.37, 22.12], [3.82, 9.2, 22.35], [7.57, 4.07, 22.62], [3.79, 4.11, 22.59], [0.0, 9.31, 22.42], [2.23, 2.72, 22.84], [1.63, 10.7, 22.75], [5.97, 10.7, 22.75], [5.36, 2.73, 22.84], [1.94, 6.66, 24.46], [5.65, 6.67, 24.67], [1.82, 1.24, 24.22], [5.77, 1.26, 24.2], [3.78, 8.22, 24.42], [7.58, 5.52, 24.35], [0.0, 2.15, 24.35], [3.8, 0.95, 24.65], [0.01, 8.57, 24.37], [3.79, 5.16, 24.35], [1.55, 10.65, 25.72], [6.04, 10.73, 25.74], [3.84, 9.7, 26.21], [7.54, 9.39, 26.17], [5.9, 8.2, 26.55], [1.58, 8.14, 26.72], [1.9, 3.22, 48.58], [7.52, 4.21, 48.09], [0.1, 9.52, 48.07], [1.89, 8.62, 48.89], [0.0, 6.0, 46.75], [1.83, 7.49, 46.92], [1.84, 1.86, 46.77], [3.7, 6.0, 46.78], [1.89, 8.65, 44.92], [7.56, 9.94, 44.95], [0.0, 4.6, 44.92], [1.87, 3.25, 44.91], [3.78, 5.95, 43.08], [5.67, 7.26, 43.07], [1.88, 7.27, 43.08], [7.58, 5.95, 43.07], [1.88, 3.27, 41.23], [7.57, 4.57, 41.23], [7.58, 9.95, 41.23], [1.88, 8.63, 41.22], [7.57, 5.95, 39.39], [1.88, 7.26, 39.38], [5.68, 7.27, 39.38], [3.78, 5.95, 39.38], [1.88, 8.63, 37.54], [7.57, 9.94, 37.53], [7.58, 4.59, 37.54], [1.88, 3.26, 37.53], [3.78, 5.95, 35.69], [5.67, 7.26, 35.68], [1.88, 7.27, 35.69], [7.58, 5.95, 35.68], [1.88, 3.27, 33.85], [3.78, 9.94, 33.84], [7.58, 9.95, 33.84], [1.88, 8.63, 33.84], [7.58, 5.97, 32.02], [1.9, 7.26, 31.99], [5.69, 7.27, 31.99], [3.79, 5.95, 31.97], [1.82, 8.57, 30.11], [7.53, 9.94, 30.16], [3.71, 9.82, 30.29], [1.92, 3.41, 30.21], [3.71, 5.95, 27.93], [5.58, 7.17, 28.34], [1.83, 7.12, 28.24], [7.5, 5.87, 28.24], [5.7, 8.59, 48.58], [3.72, 9.58, 48.09], [3.9, 4.16, 48.07], [5.69, 3.25, 48.89], [3.8, 0.63, 46.75], [5.62, 2.12, 46.92], [5.63, 7.23, 46.77], [7.5, 0.63, 46.78], [5.68, 3.29, 44.92], [3.76, 4.57, 44.95], [3.8, 9.97, 44.92], [5.67, 8.62, 44.91], [7.57, 0.58, 43.08], [1.88, 1.89, 43.07], [5.68, 1.9, 43.08], [3.78, 0.58, 43.07], [5.68, 8.63, 41.23], [3.78, 9.94, 41.23], [3.78, 4.59, 41.23], [5.67, 3.26, 41.22], [3.78, 0.58, 39.39], [5.67, 1.89, 39.38], [1.88, 1.9, 39.38], [7.58, 0.58, 39.38], [5.68, 3.27, 37.54], [3.78, 4.57, 37.53], [3.78, 9.95, 37.54], [5.67, 8.63, 37.53], [7.57, 0.58, 35.69], [1.88, 1.89, 35.68], [5.68, 1.9, 35.69], [3.78, 0.58, 35.68], [5.68, 8.63, 33.85], [7.57, 4.57, 33.84], [3.78, 4.59, 33.84], [5.67, 3.26, 33.84], [3.77, 0.58, 32.04], [5.67, 1.89, 31.88], [1.89, 1.94, 31.99], [7.59, 0.61, 32.01], [5.62, 3.44, 30.17], [3.75, 4.88, 29.93], [7.58, 4.67, 30.12], [5.65, 8.6, 30.12], [0.06, 0.55, 28.3], [1.86, 1.63, 28.92], [5.87, 1.51, 29.12], [3.84, 0.67, 28.59]], "relaxed_positions_A": [[5.9, 8.11, 7.11], [1.69, 8.11, 7.11], [3.79, 9.57, 7.32], [7.59, 9.23, 7.45], [1.48, 0.01, 7.67], [6.12, 0.01, 7.67], [1.92, 6.7, 9.08], [5.67, 6.7, 9.08], [1.8, 1.2, 9.27], [5.79, 1.2, 9.27], [3.79, 8.3, 9.14], [0.0, 5.51, 9.22], [0.0, 2.12, 9.2], [3.8, 0.72, 8.95], [0.0, 8.55, 9.26], [3.8, 5.18, 9.19], [1.58, 10.7, 10.77], [2.26, 2.7, 10.64], [5.34, 2.7, 10.63], [6.01, 10.7, 10.77], [7.59, 4.04, 10.94], [3.8, 9.26, 11.18], [7.59, 9.32, 11.16], [3.79, 4.1, 10.96], [6.01, 8.07, 11.45], [5.35, 5.36, 11.46], [2.24, 5.36, 11.46], [1.58, 8.07, 11.45], [5.69, 1.34, 12.98], [1.9, 1.34, 12.98], [5.69, 6.71, 12.98], [1.9, 6.71, 12.98], [7.59, 2.68, 12.98], [3.8, 10.74, 12.98], [3.8, 7.57, 12.98], [0.0, 5.85, 12.98], [3.8, 3.16, 12.98], [0.0, 10.26, 12.98], [5.35, 5.37, 14.54], [6.03, 8.05, 14.54], [1.56, 8.05, 14.54], [2.24, 5.37, 14.54], [3.8, 9.39, 14.88], [0.0, 4.03, 14.88], [3.8, 4.03, 14.88], [0.0, 9.39, 14.88], [2.24, 2.68, 15.22], [1.56, 10.74, 15.22], [6.03, 10.74, 15.22], [5.35, 2.68, 15.22], [1.9, 6.71, 16.78], [5.69, 6.71, 16.78], [1.9, 1.34, 16.78], [5.69, 1.34, 16.78], [3.8, 8.05, 16.78], [0.0, 5.37, 16.78], [0.0, 2.2, 16.78], [3.8, 0.48, 16.78], [0.0, 8.53, 16.78], [3.8, 4.89, 16.78], [1.56, 0.0, 18.34], [2.24, 2.68, 18.34], [5.35, 2.68, 18.34], [6.03, 0.0, 18.34], [0.0, 4.03, 18.68], [3.8, 9.39, 18.68], [0.0, 9.39, 18.68], [3.8, 4.03, 18.68], [6.03, 8.05, 19.02], [5.35, 5.37, 19.02], [2.24, 5.37, 19.02], [1.56, 8.05, 19.02], [5.67, 1.41, 20.54], [1.93, 1.41, 20.56], [5.71, 6.67, 20.57], [1.88, 6.67, 20.56], [7.59, 2.71, 20.61], [3.8, 0.01, 20.58], [3.8, 7.57, 20.57], [0.0, 5.87, 20.54], [3.79, 3.19, 20.59], [0.0, 10.24, 20.58], [5.36, 5.34, 22.09], [6.04, 8.04, 22.12], [1.56, 8.03, 22.14], [2.21, 5.37, 22.13], [3.82, 9.22, 22.36], [7.57, 4.05, 22.63], [3.79, 4.11, 22.6], [0.0, 9.31, 22.42], [2.24, 2.72, 22.85], [1.62, 10.7, 22.75], [5.99, 10.7, 22.76], [5.35, 2.72, 22.85], [1.92, 6.68, 24.43], [5.65, 6.67, 24.63], [1.82, 1.23, 24.22], [5.78, 1.25, 24.21], [3.78, 8.23, 24.43], [7.58, 5.52, 24.36], [0.0, 2.14, 24.35], [3.8, 0.89, 24.62], [0.02, 8.57, 24.38], [3.79, 5.16, 24.35], [1.54, 10.65, 25.73], [6.06, 10.73, 25.76], [3.85, 9.69, 26.22], [7.55, 9.38, 26.18], [5.9, 8.2, 26.55], [1.6, 8.15, 26.75], [1.91, 3.24, 48.65], [7.52, 4.23, 48.15], [0.1, 9.54, 48.14], [1.89, 8.63, 48.96], [0.0, 6.02, 46.81], [1.83, 7.51, 46.98], [1.84, 1.88, 46.83], [3.7, 6.01, 46.84], [1.89, 8.67, 44.99], [7.56, 9.95, 45.02], [0.0, 4.62, 44.99], [1.87, 3.27, 44.97], [3.78, 5.96, 43.15], [5.67, 7.28, 43.14], [1.88, 7.29, 43.14], [7.58, 5.97, 43.14], [1.88, 3.28, 41.3], [7.57, 4.59, 41.29], [7.58, 9.97, 41.29], [1.88, 8.65, 41.29], [7.57, 5.96, 39.45], [1.88, 7.28, 39.44], [5.68, 7.29, 39.45], [3.78, 5.97, 39.44], [1.88, 8.65, 37.6], [7.57, 9.96, 37.6], [7.58, 4.6, 37.6], [1.88, 3.28, 37.6], [3.78, 5.96, 35.76], [5.67, 7.28, 35.75], [1.88, 7.29, 35.76], [7.58, 5.97, 35.75], [1.88, 3.28, 33.91], [3.78, 9.96, 33.91], [7.58, 9.97, 33.91], [1.88, 8.65, 33.9], [7.58, 5.98, 32.08], [1.89, 7.27, 32.04], [5.68, 7.28, 32.05], [3.79, 5.97, 32.04], [1.82, 8.58, 30.16], [7.54, 9.95, 30.21], [3.7, 9.84, 30.34], [1.92, 3.4, 30.27], [3.73, 5.94, 28.05], [5.6, 7.23, 28.34], [1.85, 7.11, 28.27], [7.5, 5.89, 28.3], [5.7, 8.61, 48.65], [3.72, 9.6, 48.15], [3.9, 4.17, 48.14], [5.69, 3.27, 48.96], [3.8, 0.65, 46.81], [5.62, 2.14, 46.98], [5.63, 7.25, 46.83], [7.5, 0.64, 46.84], [5.69, 3.3, 44.99], [3.76, 4.59, 45.02], [3.8, 9.98, 44.99], [5.67, 8.64, 44.97], [7.57, 0.6, 43.15], [1.88, 1.91, 43.14], [5.68, 1.92, 43.14], [3.78, 0.6, 43.14], [5.68, 8.65, 41.3], [3.78, 9.96, 41.29], [3.78, 4.6, 41.29], [5.67, 3.28, 41.29], [3.78, 0.6, 39.45], [5.67, 1.91, 39.44], [1.88, 1.92, 39.45], [7.58, 0.6, 39.44], [5.68, 3.28, 37.6], [3.78, 4.59, 37.6], [3.78, 9.97, 37.6], [5.67, 8.65, 37.6], [7.57, 0.6, 35.76], [1.88, 1.91, 35.75], [5.68, 1.92, 35.76], [3.78, 0.6, 35.75], [5.68, 8.65, 33.91], [7.57, 4.59, 33.91], [3.78, 4.6, 33.91], [5.67, 3.28, 33.9], [3.77, 0.59, 32.1], [5.67, 1.92, 32.0], [1.89, 1.94, 32.06], [7.58, 0.61, 32.07], [5.64, 3.42, 30.24], [3.76, 4.82, 30.02], [7.59, 4.68, 30.18], [5.65, 8.62, 30.18], [0.06, 0.53, 28.34], [1.83, 1.64, 28.96], [5.87, 1.52, 29.12], [3.83, 0.68, 28.61]], "largest_force_eV_per_A": 0.015}, "notes_on_the_results": {"warnings": ["La₂Hf₂O₇'s bare levels, and so the dipole, are those of its partly filled plane, and may be far from a real surface's. So may the line-up, where the crystals hardly bond."]}, "run_times": ["structure search with the learned potential PET-MAD and D3 (206 atoms): 842 s on 16 vCPUs (AMD EPYC).", "r²SCAN+rVV10 potentials and edges of a bulk crystal in our DFT code, 2 runs (8 to 22 atoms): 7 to 9 s each on 16 vCPUs (AMD EPYC).", "HSE06 band edges of a bulk crystal in our DFT code (22 atoms): 20 s on 60 vCPUs (AMD EPYC).", "HSE06 band edges of a bulk crystal in our DFT code (8 atoms): 11 s on 16 vCPUs (AMD EPYC).", "r²SCAN+rVV10 relaxation of a slab in our DFT code, 3 runs (96 to 206 atoms): 64 to 1,075 s each on 16 vCPUs (AMD EPYC, Intel Xeon).", "r²SCAN+rVV10 single point of a slab in our DFT code, 3 runs (96 to 206 atoms): 86 to 718 s each on 16 vCPUs (AMD EPYC, Intel Xeon)."]}